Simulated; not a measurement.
{"material": "P6₃/mmc Dy(0001) on R-3c Ga₂O₃(0001)", "family": "metals on semiconductors and insulators", "design": {"substrate": "Ga2O3 R-3c", "film": "Dy", "fit": 1}, "method": "One abrupt interface between two stoichiometric slabs in vacuum, at 0 K, with the film strained to the substrate. Indices are on the axes of each space group's standard setting. Each crystal was relaxed beforehand in r²SCAN+rVV10 in VASP. The learned potential PET-MAD ranked its faces and endings, and with D3 chose the arrangement, and but for magnetic metals and some other magnets set the film's thinning and inner displacements and each slab's far face, which DFT holds as they are. r²SCAN+rVV10 in our DFT code (PAW, 480 eV, dipole correction) relaxed up to 6 Å on each side of the interface, and the same atoms of each slab alone, for up to three pairs of endings. The values are those of the pair with the highest work of separation less the cost of its two cuts, which is the potential's less what the bare slabs gain in DFT. Band edges are those of the unstrained bulk crystals in HSE06, plus any spin–orbit shift from r²SCAN in VASP, lined up by the atoms' potentials in each slab's middle, and followed to the interface along any field there.", "check_against_measurements": {"summary": "The barriers were compared with published measurements on 249 pairs, whatever face was measured and with a pair's two barriers related by its measured gap, and were 0.45 eV off for electrons and 0.53 for holes (root mean square), with the largest misses on wide gaps. Their differences between two substrates under one metal beat predicting none, though for electrons only narrowly without the gaps of over 5 eV, but those between two metals on one substrate didn't: they were 0.44 eV off against 0.38, though 70% of those measured at 0.2 eV or more had the right sign. The works were compared with those of 62 pairs, mostly from liquid drops on ceramics or glass and then raised by 28% (the median by which the solid metals' calculated surface energies exceed their liquids' measured surface tensions), and were 0.76 J/m² too high on average, most of all on nitrides, SiC and diamond, and their differences were worse than predicting none (1.04 against 0.54 J/m²). The dipole is unchecked. Where two metals' barriers were calculated to differ by 0.65 eV or more, the measured difference was typically a third of that, so a ranking of metals is the calculation's, and may not hold in real contacts. The 25 electron barriers that were calculated at 0.6 eV or less, with 1.5 eV or more for holes, were 0.5 eV too low on average. About a fifth of the library was added after this comparison: most of its magnets, ordered alloys and semimetals, every crystal of over 24 atoms, and those with Pr, Nd or a noble gas. Eleven electron barriers with those metals, seven of them Cr's, were then 0.77 eV off, or 0.43 without Cr on BN, which was 2.2 eV too low. Three more were stopped unfinished.", "properties": {"electron barrier": {"bar": "missed, with an error in a change of substrate of 0.63 eV, against a bar of 0.40 and 1.31 for predicting no change", "least_change_taken_as_resolved": "0.65 eV"}, "hole barrier": {"bar": "missed, with an error in a change of substrate of 0.80 eV, against a bar of 0.40 and 1.71 for predicting no change", "least_change_taken_as_resolved": "0.8 eV"}}, "failed": {"a barrier's change between two metals on one substrate": "an error of 0.44 eV, against a bar of 0.40 and 0.38 for predicting no change", "work of separation": "an error in a change of 1.04 J/m², against a bar of 0.45 and 0.54 for predicting no change"}}, "known_limit": "Against measurements of liquid metals on crystals with a gap, this method's works of separation did worse than predicting no change. They are those of ideal, clean faces, and can be many times the measured ones, above all on diamond, SiC and nitrides. Where our DFT code holds a lanthanide's 4f shell in the core, it uses pslibrary's PAW files with an added f projector. That projector was set by agreement with VASP, so a repeat in VASP isn't wholly independent. Our DFT code often warns that a k-mesh, which is shifted off Γ, lacks the crystal's symmetry. For 107 bulk crystals with that warning, the HSE06 gaps were within 0.1 eV of VASP's. Its effect on the slabs is untested.", "warnings": ["The 4f electrons of Dy are held in the core, as for a trivalent atom, by pslibrary's PAW files with an added f projector that was set by agreement with VASP.", "Nothing tests how far the two crystals would react in time, or whether this interface could be grown. Other faces, endings or oxygen contents can give very different values."], "caution": "Some of these results are doubtful; see the notes after them.", "substrate": {"formula": "Ga2O3", "space_group": "R-3c", "lattice_lengths_A": [4.985, 4.985, 13.421], "face": "(0001)", "cells_in_the_ending": 1, "outer_planes_before_relaxing": "Ga, O₃ at 0.8 Å, Ga at 1.6 Å, Ga at 2.2 Å", "on_the_relaxed_bare_face": "each element's outermost atom lies at a depth of 0.0 Å for Ga and 0.1 Å for O", "hse06_gap_eV": 4.63, "r2scan_rvv10_gap_without_spin_orbit_coupling_eV": 3.53, "spin_orbit_coupling_included": true, "bare_ionisation_energy_eV": 7.95, "bare_electron_affinity_eV": 3.31}, "film": {"formula": "Dy", "space_group": "P6_3/mmc", "lattice_lengths_A": [3.62, 3.62, 5.563], "face": "(0001)", "cells_in_the_ending": 1, "outer_planes_before_relaxing": "Dy, Dy at 2.8 Å", "note": "The lattice lengths are the unstrained crystal's, and the bare levels the strained film's.", "bare_work_function_eV": 3.24}, "fit": "7 cells of Dy(0001) on 4 of Ga₂O₃(0001), with [41-50] along [1-210], in 86.1 Å² and 195 atoms; the film is strained by +4.1% and +4.1% in the plane and −2.5% along its normal", "values": {"electron_barrier_eV": -0.02, "hole_barrier_eV": 4.65, "work_of_separation_J_per_m2": 3.04, "shortest_distance_across_A": 2.3, "interface_dipole_eV": -0.06}, "standard_errors": {"electron_barrier_eV": 0.2, "hole_barrier_eV": 0.2, "interface_dipole_eV": 0.2}, "definitions": {"electron_barrier_eV": "The substrate's conduction edge less the Fermi level.", "hole_barrier_eV": "The Fermi level less the substrate's valence edge.", "work_of_separation_J_per_m2": "The energy to part the interface into two relaxed slabs, with the film still strained.", "shortest_distance_across_A": "The shortest distance between an atom of the substrate and one of the film.", "interface_dipole_eV": "How far joining raises the film's levels against the substrate's, from where a common vacuum level puts them.", "standard_errors": "Rough allowances for tied endings, a field in a slab, charge in r²SCAN's bands or a semimetal's gap on the k-mesh. They aren't statistical, and leave out the method's own error."}, "search": ["the learned potential PET-MAD, with D3's dispersion, relaxed 32 placings, and has a work of separation of 3.12 J/m² for this one", "Ga₂O₃ ends, before relaxing and in one cell of its face, in Ga, O₃ at 0.8 Å, Ga at 1.6 Å, Ga at 2.2 Å", "Dy ends, before relaxing and in one cell of its face, in Dy, Dy at 2.8 Å", "the potential has no spin, and was given Y in place of Dy"], "other_endings": [], "bonding": "shortest distance across 2.30 Å (Dy–O, the film's atom first); contacts within 1.17 times their covalent radii and 0.7 Å of both atoms' shortest: Dy–O 17.4 per nm² at 2.30–2.58 Å, Dy–Ga 18.6 per nm² at 2.76–3.42 Å", "structure": {"cell_A": [[9.971, 0.0, 0.0], [-4.985, 8.635, 0.0], [0.0, 0.0, 43.2]], "symbols": "Ga O O O Ga Ga O O O Ga Ga O O O Ga Ga O O O Ga Ga O O O Ga Ga O O O Ga Ga O O O Ga Ga O O O Ga Ga O O O Ga Ga O O O Ga Ga O O O Ga Ga O O O Ga Ga O O O Ga Ga O O O Ga Ga O O O Ga Ga O O O Ga Ga O O O Ga Ga O O O Ga Ga O O O Ga Ga O O O Ga Ga O O O Ga Ga O O O Ga Ga O O O Ga Ga O O O Ga Ga O O O Ga Ga O O O Ga Ga O O O Ga Ga O O O Ga Ga O O O Ga Ga O O O Ga Ga O O O Ga Ga O O O Ga Dy Dy Dy Dy Dy Dy Dy Dy Dy Dy Dy Dy Dy Dy Dy Dy Dy Dy Dy Dy Dy Dy Dy Dy Dy Dy Dy Dy Dy Dy Dy Dy Dy Dy Dy", "substrate_atoms": 160, "positions_from_the_learned_potential_A": [[-0.0, 2.88, 7.12], [1.77, 2.94, 7.26], [-0.94, 4.38, 7.26], [4.15, 1.32, 7.26], [2.49, 1.44, 8.14], [2.49, 4.32, 8.5], [3.26, 2.78, 9.49], [0.95, 1.43, 9.5], [3.27, 0.11, 9.49], [-0.0, 2.88, 10.35], [2.49, 1.44, 10.91], [-0.76, 1.57, 11.75], [1.51, 2.88, 11.75], [-0.76, 4.19, 11.75], [2.49, 4.32, 12.57], [-0.0, 2.88, 13.16], [0.76, 1.31, 13.98], [0.98, 4.32, 13.98], [3.25, 3.01, 13.98], [2.49, 1.44, 14.81], [2.49, 4.32, 15.4], [1.74, 0.13, 16.22], [4.01, 1.44, 16.22], [1.74, 2.75, 16.22], [-0.0, 2.88, 17.04], [2.49, 1.44, 17.63], [0.75, 4.19, 18.51], [-1.52, 2.87, 18.52], [0.77, 1.58, 18.5], [2.51, 4.31, 19.24], [0.04, 2.88, 19.88], [1.75, 2.97, 20.79], [-0.93, 4.3, 20.81], [4.19, 1.32, 20.79], [2.49, 1.44, 21.78], [2.51, 4.28, 22.02], [3.34, 2.84, 23.04], [0.86, 1.47, 23.04], [3.28, 0.01, 23.04], [-0.13, 2.92, 23.97], [-2.49, 7.2, 7.12], [-0.73, 7.26, 7.26], [1.55, 0.06, 7.26], [1.66, 5.63, 7.26], [-0.0, 5.76, 8.14], [4.98, 0.0, 8.5], [0.77, 7.09, 9.49], [-1.54, 5.75, 9.5], [0.78, 4.42, 9.49], [-2.49, 7.2, 10.35], [-0.0, 5.76, 10.91], [-3.25, 5.89, 11.75], [-0.98, 7.2, 11.75], [-3.25, 8.51, 11.75], [-0.0, 8.64, 12.57], [-2.49, 7.2, 13.16], [-1.74, 5.63, 13.98], [-1.51, 8.64, 13.98], [0.76, 7.33, 13.98], [-0.0, 5.76, 14.81], [-0.0, 8.64, 15.4], [-0.76, 4.45, 16.22], [1.51, 5.76, 16.22], [-0.76, 7.07, 16.22], [-2.49, 7.2, 17.04], [-0.0, 5.76, 17.63], [-1.75, 8.51, 18.49], [-4.0, 7.19, 18.51], [-1.73, 5.89, 18.52], [-0.01, 8.63, 19.24], [-2.52, 7.23, 19.88], [-0.79, 7.31, 20.71], [1.54, 0.03, 20.79], [1.73, 5.61, 20.72], [-0.01, 5.79, 21.51], [4.95, 0.0, 22.02], [0.72, 7.04, 22.82], [-1.49, 5.59, 23.14], [1.06, 4.35, 23.32], [-2.46, 7.06, 23.96], [4.99, 2.88, 7.12], [6.75, 2.94, 7.26], [4.05, 4.38, 7.26], [9.14, 1.32, 7.26], [7.48, 1.44, 8.14], [7.48, 4.32, 8.5], [8.24, 2.78, 9.49], [5.94, 1.43, 9.5], [8.25, 0.11, 9.49], [4.98, 2.88, 10.35], [7.48, 1.44, 10.91], [4.23, 1.57, 11.75], [6.5, 2.88, 11.75], [4.23, 4.19, 11.75], [7.48, 4.32, 12.57], [4.99, 2.88, 13.16], [5.74, 1.31, 13.98], [5.97, 4.32, 13.98], [8.23, 3.01, 13.98], [7.48, 1.44, 14.81], [7.48, 4.32, 15.4], [6.72, 0.13, 16.22], [8.99, 1.44, 16.22], [6.72, 2.75, 16.22], [4.99, 2.88, 17.04], [7.48, 1.44, 17.63], [5.74, 4.19, 18.51], [3.47, 2.86, 18.5], [5.75, 1.57, 18.51], [-2.49, 4.32, 19.2], [4.97, 2.84, 19.88], [6.69, 2.97, 20.81], [4.04, 4.29, 20.71], [-0.75, 1.35, 20.7], [7.51, 1.42, 21.51], [-2.49, 4.31, 22.02], [8.08, 2.81, 23.14], [5.73, 1.22, 23.32], [8.23, 0.17, 22.83], [5.09, 2.98, 23.96], [2.49, 7.2, 7.12], [4.26, 7.26, 7.26], [6.54, 0.06, 7.26], [6.65, 5.63, 7.26], [4.98, 5.76, 8.14], [9.97, 0.0, 8.5], [5.75, 7.09, 9.49], [3.44, 5.75, 9.5], [5.76, 4.42, 9.49], [2.49, 7.2, 10.35], [4.99, 5.76, 10.91], [1.74, 5.89, 11.75], [4.01, 7.2, 11.75], [1.74, 8.51, 11.75], [4.99, 8.64, 12.57], [2.49, 7.2, 13.16], [3.25, 5.63, 13.98], [3.47, 8.64, 13.98], [5.74, 7.33, 13.98], [4.99, 5.76, 14.81], [4.99, 8.64, 15.4], [4.23, 4.45, 16.22], [6.5, 5.76, 16.22], [4.23, 7.07, 16.22], [2.49, 7.2, 17.04], [4.99, 5.76, 17.63], [3.24, 8.51, 18.5], [0.98, 7.18, 18.5], [3.26, 5.89, 18.5], [-0.0, 0.01, 19.24], [2.5, 7.19, 19.86], [4.25, 7.32, 20.72], [6.49, 0.01, 20.72], [-3.25, 5.67, 20.8], [4.96, 5.73, 21.52], [0.02, 0.03, 22.02], [5.68, 7.38, 23.31], [3.51, 5.74, 22.83], [5.88, 4.55, 23.13], [2.49, 7.19, 23.52], [4.64, 6.79, 36.08], [-3.2, 6.38, 33.41], [4.63, 6.8, 30.62], [-2.93, 6.54, 27.48], [4.66, 5.96, 24.84], [1.08, 5.56, 36.08], [3.21, 5.15, 33.41], [1.06, 5.56, 30.62], [3.08, 5.16, 27.96], [0.32, 5.95, 24.83], [3.92, 3.09, 36.08], [6.06, 2.68, 33.41], [3.91, 3.09, 30.62], [5.78, 2.82, 27.48], [2.46, 3.38, 25.09], [-2.49, 4.32, 36.08], [-0.35, 3.91, 33.41], [-2.5, 4.33, 30.62], [-0.35, 3.6, 27.48], [7.48, 4.31, 25.0], [0.36, 1.85, 36.08], [2.49, 1.45, 33.41], [0.35, 1.86, 30.62], [2.49, 1.45, 28.04], [0.86, 0.45, 25.09], [-1.77, 8.02, 36.08], [0.36, 7.62, 33.41], [-1.78, 8.03, 30.62], [0.43, 7.71, 27.95], [4.19, 0.51, 25.09], [6.77, 0.62, 36.08], [8.9, 0.21, 33.41], [6.76, 0.63, 30.62], [8.95, 0.1, 27.95], [7.48, 1.06, 24.83]], "relaxed_positions_A": [[-0.0, 2.88, 7.12], [1.77, 2.94, 7.26], [-0.94, 4.38, 7.26], [4.15, 1.32, 7.26], [2.49, 1.44, 8.14], [2.49, 4.32, 8.5], [3.26, 2.78, 9.49], [0.95, 1.43, 9.5], [3.27, 0.11, 9.49], [-0.0, 2.88, 10.35], [2.49, 1.44, 10.91], [-0.76, 1.57, 11.75], [1.51, 2.88, 11.75], [-0.76, 4.19, 11.75], [2.49, 4.32, 12.57], [0.0, 2.88, 13.16], [0.76, 1.31, 13.98], [0.98, 4.32, 13.98], [3.25, 3.01, 13.98], [2.49, 1.44, 14.81], [2.49, 4.32, 15.4], [1.74, 0.13, 16.22], [4.01, 1.44, 16.22], [1.74, 2.75, 16.22], [0.0, 2.88, 17.04], [2.49, 1.44, 17.63], [0.76, 4.18, 18.46], [-1.51, 2.88, 18.45], [0.76, 1.57, 18.45], [2.5, 4.32, 19.24], [0.04, 2.87, 19.89], [1.76, 2.96, 20.73], [-0.96, 4.32, 20.7], [4.18, 1.31, 20.74], [2.49, 1.44, 21.8], [2.53, 4.29, 21.99], [3.28, 2.85, 23.03], [0.87, 1.43, 23.04], [3.31, 0.05, 23.04], [-0.07, 3.02, 23.91], [-2.49, 7.2, 7.12], [-0.73, 7.26, 7.26], [1.55, 0.06, 7.26], [1.66, 5.63, 7.26], [-0.0, 5.76, 8.14], [4.98, 0.0, 8.5], [0.77, 7.09, 9.49], [-1.54, 5.75, 9.5], [0.78, 4.42, 9.49], [-2.49, 7.2, 10.35], [-0.0, 5.76, 10.91], [-3.25, 5.89, 11.75], [-0.98, 7.2, 11.75], [-3.25, 8.51, 11.75], [0.0, 8.64, 12.57], [-2.49, 7.2, 13.16], [-1.74, 5.63, 13.98], [-1.51, 8.64, 13.98], [0.76, 7.33, 13.98], [0.0, 5.76, 14.81], [0.0, 8.64, 15.4], [-0.76, 4.45, 16.22], [1.51, 5.76, 16.22], [-0.76, 7.07, 16.22], [-2.49, 7.2, 17.04], [0.0, 5.76, 17.63], [-1.74, 8.51, 18.46], [-4.0, 7.2, 18.46], [-1.74, 5.89, 18.45], [-0.0, 8.63, 19.25], [-2.51, 7.23, 19.89], [-0.78, 7.28, 20.68], [1.54, 0.05, 20.74], [1.73, 5.61, 20.64], [0.02, 5.73, 21.58], [4.94, -0.02, 22.0], [0.72, 7.08, 22.81], [-1.54, 5.62, 23.07], [0.88, 4.45, 22.96], [-2.56, 7.06, 23.9], [4.99, 2.88, 7.12], [6.75, 2.94, 7.26], [4.05, 4.38, 7.26], [9.14, 1.32, 7.26], [7.48, 1.44, 8.14], [7.48, 4.32, 8.5], [8.24, 2.78, 9.49], [5.94, 1.43, 9.5], [8.25, 0.11, 9.49], [4.98, 2.88, 10.35], [7.48, 1.44, 10.91], [4.23, 1.57, 11.75], [6.5, 2.88, 11.75], [4.23, 4.19, 11.75], [7.48, 4.32, 12.57], [4.99, 2.88, 13.16], [5.74, 1.31, 13.98], [5.97, 4.32, 13.98], [8.23, 3.01, 13.98], [7.48, 1.44, 14.81], [7.48, 4.32, 15.4], [6.72, 0.13, 16.22], [8.99, 1.44, 16.22], [6.72, 2.75, 16.22], [4.99, 2.88, 17.04], [7.48, 1.44, 17.63], [5.74, 4.19, 18.45], [3.47, 2.88, 18.45], [5.73, 1.57, 18.46], [-2.49, 4.32, 19.21], [4.96, 2.85, 19.89], [6.71, 2.99, 20.71], [4.05, 4.32, 20.67], [-0.79, 1.35, 20.68], [7.44, 1.43, 21.58], [-2.49, 4.31, 21.96], [8.13, 2.84, 23.07], [5.9, 1.32, 22.97], [8.26, 0.15, 22.81], [5.14, 2.87, 23.91], [2.49, 7.2, 7.12], [4.26, 7.26, 7.26], [6.54, 0.06, 7.26], [6.65, 5.63, 7.26], [4.98, 5.76, 8.14], [9.97, 0.0, 8.5], [5.75, 7.09, 9.49], [3.44, 5.75, 9.5], [5.76, 4.42, 9.49], [2.49, 7.2, 10.35], [4.99, 5.76, 10.91], [1.74, 5.89, 11.75], [4.01, 7.2, 11.75], [1.74, 8.51, 11.75], [4.99, 8.64, 12.57], [2.49, 7.2, 13.16], [3.25, 5.63, 13.98], [3.47, 8.64, 13.98], [5.74, 7.33, 13.98], [4.99, 5.76, 14.81], [4.99, 8.64, 15.4], [4.23, 4.45, 16.22], [6.5, 5.76, 16.22], [4.23, 7.07, 16.22], [2.49, 7.2, 17.04], [4.99, 5.76, 17.63], [3.25, 8.51, 18.44], [0.98, 7.19, 18.44], [3.25, 5.89, 18.44], [-0.01, 0.01, 19.25], [2.49, 7.2, 19.86], [4.25, 7.33, 20.64], [6.49, 0.01, 20.64], [-3.26, 5.64, 20.7], [5.0, 5.79, 21.57], [0.01, 0.05, 21.99], [5.68, 7.18, 22.97], [3.48, 5.72, 22.8], [5.87, 4.49, 23.07], [2.49, 7.19, 23.54], [4.66, 6.79, 35.83], [-3.18, 6.38, 33.16], [4.65, 6.8, 30.38], [-2.93, 6.59, 27.27], [4.66, 6.0, 24.77], [1.1, 5.56, 35.83], [3.23, 5.15, 33.16], [1.09, 5.56, 30.38], [3.19, 5.2, 27.75], [0.37, 5.91, 24.77], [3.95, 3.09, 35.83], [6.08, 2.68, 33.16], [3.94, 3.1, 30.38], [5.75, 2.77, 27.27], [2.62, 3.32, 25.19], [-2.46, 4.32, 35.83], [-0.33, 3.92, 33.16], [-2.47, 4.33, 30.38], [-0.27, 3.6, 27.26], [7.48, 4.31, 24.9], [0.39, 1.86, 35.83], [2.52, 1.45, 33.16], [0.38, 1.86, 30.38], [2.5, 1.46, 27.94], [0.82, 0.6, 25.19], [-1.75, 8.03, 35.83], [0.38, 7.62, 33.16], [-1.76, 8.03, 30.38], [0.44, 7.66, 27.76], [4.07, 0.41, 25.19], [6.8, 0.62, 35.83], [8.93, 0.22, 33.16], [6.79, 0.63, 30.38], [8.92, 0.19, 27.78], [7.44, 1.03, 24.77]], "largest_force_eV_per_A": 0.05}, "notes_on_the_results": {"warnings": ["The Fermi level has reached r²SCAN's own conduction band, whose carriers hold it back, so the barriers are less sure. The edges are read just behind the relaxed atoms.", "A negative barrier's size isn't reliable, since the edges were corrected after the charge had settled, and the k-mesh misses the band's extremum. It means that there is little or no barrier, and that the other is about the gap.", "The joined cell has rearranged, moving an atom of Dy in Dy by 1.4 Å, and another search could end elsewhere.", "In the joined cell, through much of the slab of Dy, some distances between neighbours have changed by about 0.4 Å beyond any strain, so it may no longer have the structure that is named."]}, "run_times": ["structure search with the learned potential PET-MAD and D3 (195 atoms): 509 s on 16 vCPUs (AMD EPYC).", "r²SCAN+rVV10 potentials and edges of a bulk crystal in our DFT code (10 atoms): 5 s on 16 vCPUs (AMD EPYC).", "HSE06 band edges of a bulk crystal in our DFT code (10 atoms): 7 s on 16 vCPUs (AMD EPYC).", "r²SCAN+rVV10 relaxation of a slab in our DFT code, 2 runs (160 to 195 atoms): 107 to 1,451 s each on 16 vCPUs (Intel Xeon).", "r²SCAN+rVV10 single point of a slab in our DFT code (195 atoms): 311 s on 60 vCPUs (Intel Xeon).", "r²SCAN+rVV10 single point of a slab in our DFT code (160 atoms): 172 s on 16 vCPUs (Intel Xeon).", "r²SCAN+rVV10 relaxation of a slab in our DFT code (35 atoms): 132 s on 16 vCPUs (Intel Xeon).", "r²SCAN+rVV10 single point of a slab in our DFT code (35 atoms): 182 s on 16 vCPUs (Intel Xeon)."]}